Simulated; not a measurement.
{"film": "amorphous In–Ga–Zn oxide (In:Ga:Zn = 1:3:6)", "defect": "one F in place of an O", "series": "F atoms in place of O in amorphous In–Ga–Zn oxide (In:Ga:Zn = 1:3:6), from site to site", "method": "Plane-wave PAW DFT in our DFT code, at the one k-point (¼, ¼, ¼) and at the film's own fixed lattice. r²SCAN found the structures, with the middle of a smooth cutoff at 330 eV in the searches and then at 540 eV. HSE06, DD-PBE0 and HISS are single points at those structures, at 510 eV. DD-PBE0 has 1/ε∞ = 0.288 of exact exchange, by the film's calculated ε∞, and HISS is a double range-separated hybrid. An even number of electrons was relaxed without spin, and then tested for a lower magnetic state in r²SCAN, but not in the hybrids. \"HSE06, relaxed\" is no single point, but has each structure converged again in HSE06. At each charge DFT relaxed starting structures about the site. Where a first round of those gave a form of the wanted sort, with an even number of electrons, a learned potential proposed more. The lowest form of that sort was taken, which needn't be the lowest in the cell. Where hops were searched, it then settled, step by step, into any lower minimum that it reaches with its charge kept, either over less than 0.2 eV or, if that minimum is no hop away, by a way no higher than its lowest hop. The film wasn't annealed about it. At +1 it's the ion F⁻ at the chosen O's site, or within 2.5 Å of it. At −1, r²SCAN searched for a form that traps two further electrons on metals, of which one lies within 4.2 Å of that site or of the ion. Where there is none, or the level (+1/−1) lies over the conduction edge, it's a shallow donor as far as this search shows, and any such trap is at most metastable. Its starts had the ion at or beside its site, so that form and level are for an ion that has had no time to diffuse away. Parting into a neutral vacancy and a distant ion is often lower, and is estimated apart, where both were calculated. That adds the vacancy's formation energy to that of the added ion that is its cell's lowest in r²SCAN, with no interaction or barrier. Charge 0 wasn't searched, since all three traps of one electron that we tested gave it to the band in a larger cell. A hop moves the defect by over 1.5 Å, or changes which anions are bonded to each other. It keeps its charge all the way, and in r²SCAN has a barrier back of at least 0.15 eV. Ways on which the charge leaves for a band weren't aimed at, and don't count. A move of under 2.5 Å counts only if the ion both loses a metal and gains one. Changing places with an O was hardly searched. A hop may only cross the void that it's in, and leaving that can take several times as much, so the lowest doesn't show how mobile it is. Its hops were aimed at places between the film's atoms. Most leave its own site vacant, though an O may move in. Those by way of a second vacancy, which may be far lower, weren't searched. A hop's barrier is r²SCAN's highest saddle over the start, with no zero-point energy or correction for images. Where it has several, those within 0.1 eV of that one were tested too, and some lower ones, as where its prefactor is large. Its rate adds the waiting time over any of them that lengthens the wait by a quarter or more in some method. An untested one may still be the slowest. A rate is along that one way, and counts no time in any minimum but the start. A hop's end may fall further. A single hop may be undone, so these aren't the activation energies of diffusion. Climbing-image nudged elastic bands (NEBs) ran towards the likeliest neighbouring minima. A saddle was sought at each hump, and any that converged was relaxed down both sides, until saddles, or NEBs with no hump, joined the two ends, or a few rounds had run. The lowest hops found are given, with each sort of end in turn. Rates are from harmonic transition-state theory with quantum modes and no thermal expansion, times Skodje and Truhlar's tunnelling factor for a parabolic barrier. A prefactor is one saddle's rate divided by exp(−barrier/kT), so it includes the zero-point energy, which the barrier leaves out. Every method's rate has r²SCAN's prefactor, in which any other mode within 15 cm⁻¹ of zero counts as 15. The modes are the whole cell's, at the lower cutoff. Structures and charges are r²SCAN's. A way that was still unjoined after a few rounds of NEBs was dropped, unless those put it under every joined hop, in which case more were run. In, Ga and Zn count as bonded to O, F or N within 2.65, 2.35 and 2.5 Å, and to Cl within 0.35 more. Two anions are bonded within 2.1 Å, or 2.3 with Cl. A metal's count of O leaves out an added O₂. Its bond to O is broken or made if it passes that length by 0.15 Å on both sides.", "film's_making": "The film is modelled by 8 cubic, periodic and stoichiometric cells of 154 atoms, with no surface and no hydrogen of their own. A learned potential cooled each from a melt, at 10 K/ps from 1,900 to 700 K, at no pressure. r²SCAN relaxed the cells to zero pressure, though a cube keeps a shear stress of about 1 GPa, and aged them: it put a vacancy (neutral, and +2) or a proton at each O, or a hydride beside each metal atom, relaxed, undid that and relaxed again, and kept any form that was over 0.04 eV lower with no O–O or metal–metal bond. A wider search can still find lower ones. A sputtered or ALD film isn't made so, and its structure may differ.", "known_errors": "At 14 sites of seven such defects in two compositions, r²SCAN's search was repeated with about twice the starts and paths. Two, of F and Cl in an O's place, found lower starts and hadn't ended. Of the others' 14 lowest barriers, eight stayed within 0.05 eV, and six fell, by 3 to 23%, so a lower hop is often missed. Converged again in cells four times as large, in r²SCAN at the lower cutoff, 13 barriers moved by 0.06 eV (root mean square; 4% of their mean), and one of them by about 20%. Another, which moves 26 atoms, didn't converge there. At the same structures, 94 r²SCAN barriers, none of them O₂'s, differed in VASP by 0.05 eV (root mean square; 4% of their mean), and the oxide ion's by 9%. Against the RPA at the same structures, 131 barriers of F, Cl, N₂ and the oxide ion differed by 8% in r²SCAN, 4% in HSE06, 5% in DD-PBE0 and 14% in HISS (root mean squares, over their mean of 1.3 eV). These defects' prefactors weren't tested, and nor was the harmonic approximation.", "lab_check": "We know of no measured barrier or rate that is surely this defect's, so these values are unchecked.", "cell": {"atoms": "In7 Ga21 Zn42 O84", "side_Å": 12.48, "film's_density_g/cm³": 5.44}, "site": "cell 8, site 132 (GaZn3), an O that was chosen at random, apart from its cell's others", "charges": [{"charge": "+1", "start": {"it_is": "a fluoride ion", "its_anions": [{"atom": "F", "its_metals_(and_how_many_O_each_has)": "Zn at 1.98 Å (3 O), Zn at 2.04 Å (3 O), Zn at 2.23 Å (4 O)", "Bader_charge_e": -0.79}]}, "search": "18 relaxations at neighbouring places, 13 NEBs and 18 saddles, some of which may be the same", "hops": [{"hop": "F moves to another place", "its_move_Å": 4.81, "its_metals": {"kept": "none", "lost": "Zn3", "gained": "Zn3"}, "from_its_site_at_the_start_and_the_end_Å": [0.3, 5.0], "an_O_ends_within_1_Å_of_where_it_was": false, "saddles_on_the_way": 3, "film's_change": {"furthest_move": "F by 4.81 Å", "move_over_0.5_Å": "1 F"}, "saddle": {"its_unstable_mode_moves_most": "F", "its_anions": [{"atom": "F", "its_metals_(and_how_many_O_each_has)": "Zn at 2.03 Å (4 O), Zn at 2.03 Å (4 O)", "Bader_charge_e": -0.81}], "atoms_within_3.5_Å_of_the_moving_F_xyz": "F 0.00 0.00 0.00; Zn -0.72 1.56 1.08; Zn 0.60 -1.01 -1.65; O -0.31 -2.49 -0.45; O 2.30 -0.02 -1.24; O -2.42 0.58 0.95; O 1.06 2.46 0.47; Zn 0.72 -2.41 1.15; Zn 1.74 1.83 -1.25; O 0.20 1.29 2.94; Zn 0.12 -0.54 3.21; Zn 3.37 0.00 0.32; Ga -2.15 -2.53 -0.76; O -0.42 -0.42 -3.36", "imaginary_wavenumber_cm⁻¹": 119}, "end": {"it_is": "a fluoride ion", "its_anions": [{"atom": "F", "its_metals_(and_how_many_O_each_has)": "Zn at 2.07 Å (4 O), Zn at 2.09 Å (4 O), Zn at 2.18 Å (4 O)", "Bader_charge_e": -0.8}]}, "end_over_the_start_eV": {"r²SCAN": 0.47, "HSE06": 0.51, "DD-PBE0": 0.53, "HISS": 0.6, "HSE06, relaxed": 0.51}, "barrier_eV": {"r²SCAN": 1.66, "HSE06": 1.75, "DD-PBE0": 1.79, "HISS": 1.98, "HSE06, relaxed": 1.75}, "barrier's_range_across_methods": {"eV": 0.32, "percent_of_their_mean": 18}, "zero-point_change_eV": -0.05, "rates": {"100 °C": {"prefactor_THz": 23.0, "log10_of_the_rate_per_second": {"r²SCAN": -9.1, "HSE06": -10.2, "DD-PBE0": -10.8, "HISS": -13.4, "HSE06, relaxed": -10.3}, "range_in_decades": 4.3}, "250 °C": {"prefactor_THz": 19.0, "log10_of_the_rate_per_second": {"r²SCAN": -2.7, "HSE06": -3.6, "DD-PBE0": -4.0, "HISS": -5.8, "HSE06, relaxed": -3.6}, "range_in_decades": 3.1}, "400 °C": {"prefactor_THz": 17.0, "log10_of_the_rate_per_second": {"r²SCAN": 0.8, "HSE06": 0.2, "DD-PBE0": -0.2, "HISS": -1.6, "HSE06, relaxed": 0.1}, "range_in_decades": 2.4}}}], "barriers_of_the_other_hops_that_were_found,_in_r²SCAN_at_the_lower_cutoff_eV": [2.09, 2.1, 2.17, 2.33, 2.75, 3.17]}], "note_on_the_runs": "A run of rough relaxations has up to four, with the time of all and the steps of the longest.", "run_times": ["rough r²SCAN relaxations of a search, in our DFT code, 5 runs (154 atoms): 168 to 1,677 s each on 4 vCPUs (AMD EPYC, Intel Xeon).", "rough r²SCAN bands, with their saddles and descents, in our DFT code, 13 runs (154 atoms): 182 to 2,872 s each on 4 vCPUs (AMD EPYC, Intel Xeon).", "r²SCAN saddle search and single point, in our DFT code (154 atoms): 508 s on 8 vCPUs (Intel Xeon).", "single points in HSE06, DD-PBE0, HISS, with the search for lower states, in our DFT code, 2 runs (154 atoms): 38 to 40 s each on one H100.", "HSE06 saddle search and single point, in our DFT code (154 atoms): 33 s on one H100.", "r²SCAN relaxation and single point, in our DFT code (154 atoms): 210 s on 8 vCPUs (Intel Xeon).", "HSE06 relaxation and single point, in our DFT code (154 atoms): 24 s on one H100.", "the whole cell's rough r²SCAN force constants, by finite differences, in our DFT code, 2 runs (154 atoms): 172 to 178 s each on one H100."]}